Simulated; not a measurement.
{"property": "nucleation of a metal on a surface: a small cluster, flat against heaped", "metal": "Au", "atoms": 6, "substrate": "monolayer WSe₂", "series": ["Au clusters on monolayer WSe₂, by the number of atoms", "Clusters of 6 atoms on monolayer WSe₂, by the metal", "Clusters of 6 Au atoms, by the substrate"], "slab": "It's one free-standing layer. Its cell has 48 atoms.", "method": "Plane-wave PAW DFT, with a dipole correction, a 2×2 k-mesh and 0.03 eV of Gaussian smearing, from which the energies are extrapolated to none. r²SCAN+rVV10 (cutoff 450 eV) chose the structures. PBEsol (420 eV) and rev-vdW-DF2 (420 eV) relaxed those again wherever they give a value, with no wider search. Each of these has its own lattice constant. HSE06+D3(BJ) (420 eV) gives single points on r²SCAN+rVV10's structures. In the DFT code each final energy had a search for lower electronic states with collinear spins, which doesn't try every magnetic order. There is no spin–orbit, zero-point or thermal term, and no vibrations were calculated. The free atom is in each method's lowest state, which needn't be the real atom's.", "search": "The learned potentials PET-MAD-S v1.6.0 and PET-OMat-S v1.0.0 (with D3) and a third one relaxed 490 random, grown and altered starts, and any that split or came within 4.3 Å of its periodic image was dropped. r²SCAN+rVV10 at 450 eV on a 1×1 k-mesh shifted off Γ began to relax 21 of their low structures, and went on with 8, of which 4 had the full settings. A potential also chose some of the relaxations' steps, but every structure here ends on DFT's own forces (at most 0.06 eV/Å, or 0.08 in the other relaxed methods).", "definitions": "A cluster is heaped if an atom sits on top of others, or stands over 1.2 Å above one and clearly further from the slab, so an upright one counts. Any other is called flat, and can be tilted, puckered or even three-dimensional. Either may be a saddle. One under which a bond of the slab has parted counts apart, as reacted. Reactions, alloying and defects weren't searched for. But for their difference, the energies are of the lower of flat and heaped, and a positive binding is a gain.", "known_errors": "This method missed our own marks against measurements. In r²SCAN+rVV10, dimers' binding on metals had a median error of 47% (0.09 eV; always guessing the measured median gives 34%), too strong in 6 of 14, with the right sign in 10 of 11 changes over 0.1 eV. Lone atoms' binding, nearly all on metals, had a median error of 26% (0.53 eV; always guessing the measured median gives 15%), too strong in 21 of 26, with the right sign in 48 of 62 changes over 0.1 eV. Whether the flat cluster of six is the lower gave the observed wetting in 50 of 59 pairs, and wrongly said 'wets' in 9 and 'does not wet' in 0, while guessing that metals alone are wetted gets 50. No nitride, silica or passivated face was among these. A search of twice the effort from another seed, on 25 random pairs of this sort, ended over 0.1 eV lower for 8 of 129 structures and as much higher for 1 (by at most 1.2 eV, or 11% of that one's binding against free atoms). It found 6 forms that the first hadn't, and missed 3. With a denser mesh (and a metal one layer thicker) or a wider sheet, the binding per atom of 12 clusters of four against free atoms moved by at most 0.09 eV (2%). Heaped less flat moved by at most 0.11 eV (10% of its mean size), but for one case whose new search missed the lowest heap, by 2.0 eV.", "doubts": ["Some of these results are doubtful; see the notes after them."], "note": "Its flat form's atoms differ in height by 0.9 Å, so that form isn't a level layer.", "energies_eV": {"heaped less flat, for the whole cluster (positive if flat is lower)": {"r²SCAN+rVV10": -0.05, "PBEsol": -0.2, "rev-vdW-DF2": -0.08, "HSE06+D3(BJ)": 0.33}, "binding per atom, against lone adatoms": {"r²SCAN+rVV10": 1.52, "PBEsol": 1.48, "rev-vdW-DF2": 1.37, "HSE06+D3(BJ)": 1.4}, "binding of the last atom, against a lone adatom": {"r²SCAN+rVV10": 2.46, "PBEsol": 2.43, "rev-vdW-DF2": 2.25}, "energy per atom over the bulk metal": {"r²SCAN+rVV10": 1.34, "PBEsol": 1.24, "rev-vdW-DF2": 1.13}, "binding per atom, against free atoms": {"r²SCAN+rVV10": 2.47, "PBEsol": 2.49, "rev-vdW-DF2": 2.24, "HSE06+D3(BJ)": 2.35}, "binding against two clusters, of 4 and 2 atoms": {"r²SCAN+rVV10": 1.87, "PBEsol": 1.93, "rev-vdW-DF2": 1.58, "HSE06+D3(BJ)": 1.91}, "binding against two clusters, of 3 and 3 atoms": {"r²SCAN+rVV10": 2.83, "PBEsol": 2.9, "rev-vdW-DF2": 2.54}}, "agreement_on_the_sign": {"heaped less flat, for the whole cluster (positive if flat is lower)": "the methods disagree", "binding per atom, against lone adatoms": "all 4 methods agree"}, "structures_in_r²SCAN+rVV10": {"surface_cell_ang": [[13.2, 0.0], [6.6, 11.43]], "flat": {"shape": "three-dimensional", "raised_atoms": 0, "distances_between_neighbours_ang": [2.63, 2.63, 2.63, 2.64, 2.64, 2.64, 2.72, 2.72, 2.73], "each_atom's_nearest_in_the_slab_ang": ["Se 3.12", "Se 3.36", "Se 3.31", "Se 2.62", "Se 2.64", "Se 2.64"], "heights_over_the_clean_slab's_highest_atom_but_H_ang": [3.08, 3.35, 3.29, 2.45, 2.44, 2.45], "largest_move_of_a_slab_atom_but_H_ang": 0.02, "bader_charge_e": -0.2, "atoms'_Hirshfeld_moments_muB": [0.0, 0.0, 0.0, 0.0, 0.0, 0.0], "moment_of_the_cell_muB": 0.0, "highest_filled_and_lowest_empty_level_on_the_mesh_from_the_vacuum_eV": [-5.84, -4.28], "binding_within_the_cluster_lifted_off_and_frozen_eV": 12.4, "binding_of_that_frozen_cluster_to_the_slab_eV": 2.39, "distance_to_its_periodic_image_ang": 8.1, "atoms_from_its_middle_ang": ["Au 0.01 1.57 0.23", "Au -1.36 -0.76 0.51", "Au 1.37 -0.77 0.44", "Au -0.03 -2.85 -0.39", "Au 2.57 1.41 -0.40", "Au -2.55 1.40 -0.39"], "nearest_slab_atoms_ang": ["Se 0.04 -3.70 -2.86", "Se -3.26 2.03 -2.85", "Se 3.35 2.02 -2.85", "Se 0.04 2.03 -2.85", "Se 1.69 -0.84 -2.85", "Se -1.61 -0.84 -2.85"]}, "heaped": {"shape": "planar", "raised_atoms": 3, "distances_between_neighbours_ang": [2.6, 2.6, 2.6, 2.6, 2.69, 2.69, 2.69, 2.69, 2.83], "each_atom's_nearest_in_the_slab_ang": ["Se 5.01", "Se 2.58", "Se 2.53", "Se 2.58", "Se 5.01", "Se 6.99"], "heights_over_the_clean_slab's_highest_atom_but_H_ang": [4.67, 2.46, 2.45, 2.46, 4.67, 6.79], "largest_move_of_a_slab_atom_but_H_ang": 0.05, "bader_charge_e": -0.24, "atoms'_Hirshfeld_moments_muB": [0.0, 0.0, 0.0, 0.0, 0.0, 0.0], "moment_of_the_cell_muB": 0.0, "highest_filled_and_lowest_empty_level_on_the_mesh_from_the_vacuum_eV": [-5.6, -4.3], "binding_within_the_cluster_lifted_off_and_frozen_eV": 12.81, "binding_of_that_frozen_cluster_to_the_slab_eV": 2.04, "distance_to_its_periodic_image_ang": 7.8, "atoms_from_its_middle_ang": ["Au 0.86 -1.14 0.75", "Au 1.05 -2.50 -1.45", "Au -0.32 -0.19 -1.47", "Au -1.64 2.16 -1.45", "Au -0.55 1.31 0.75", "Au 0.60 0.35 2.87"], "nearest_slab_atoms_ang": ["Se -0.63 -0.37 -3.97", "Se -2.28 2.50 -3.93", "Se 1.03 -3.22 -3.93"]}}, "states_in_HSE06+D3(BJ)": {"flat": {"moment_of_the_cell_muB": 0.0, "highest_filled_and_lowest_empty_level_on_the_mesh_from_the_vacuum_eV": [-5.96, -4.0]}, "heaped": {"moment_of_the_cell_muB": 0.0, "highest_filled_and_lowest_empty_level_on_the_mesh_from_the_vacuum_eV": [-5.77, -4.07]}, "clean slab": {"band_edges_from_the_vacuum_on_a_3x3_mesh_through_Gamma_eV": [-5.48, -3.44]}, "D3's_part_of_heaped_less_flat_which_can_jump_with_coordination_eV": 0.77}, "lone_adatom": {"binding_against_the_free_atom_eV": {"r²SCAN+rVV10": 0.95, "PBEsol": 1.01, "rev-vdW-DF2": 0.86, "HSE06+D3(BJ)": 0.95}, "in_r²SCAN+rVV10": {"each_atom's_nearest_in_the_slab_ang": ["Se 2.61"], "heights_over_the_clean_slab's_highest_atom_but_H_ang": [2.17], "largest_move_of_a_slab_atom_but_H_ang": 0.02, "bader_charge_e": -0.11, "atoms'_Hirshfeld_moments_muB": [0.6], "moment_of_the_cell_muB": 1.0, "highest_filled_and_lowest_empty_level_on_the_mesh_from_the_vacuum_eV": [-5.12, -4.5]}}, "free_atom's_unpaired_electrons": {"r²SCAN+rVV10": 1.0, "PBEsol": 1.0, "rev-vdW-DF2": 1.0, "HSE06+D3(BJ)": 1.0}, "bulk_metal_cohesive_energy_eV": {"r²SCAN+rVV10": 3.82, "PBEsol": 3.73, "rev-vdW-DF2": 3.37}, "clean_slab_in_r²SCAN+rVV10": {"band_edges_from_the_vacuum_on_a_3x3_mesh_through_Gamma_eV": [-5.35, -3.64]}, "other_runs": "Those of the lone adatom, the clean slab and the other references are in this pair's record of two atoms, and each smaller cluster's in its own.", "notes_on_the_results": {"doubts": ["The program questioned the state or energy of the flat cluster of 5 in r²SCAN+rVV10 (unconfirmed_state) and the flat cluster of 5 in rev-vdW-DF2 (unconfirmed_state)."]}, "run_times": ["relaxations with a learned potential, and not DFT, 5 runs (54 atoms): 1 to 28 s each on one shared H100.", "search for a cluster's structures on the learned potential PET-MAD-S v1.6.0 (54 atoms): 421 s on 8 vCPUs (AMD EPYC).", "search for a cluster's structures on the learned potential PET-OMat-S v1.0.0 (54 atoms): 242 s on 8 vCPUs (AMD EPYC).", "r²SCAN+rVV10 points of a first look at a cluster, in the DFT code, 11 runs (54 atoms): 43 to 237 s each on 8 vCPUs (AMD EPYC, Intel Xeon).", "r²SCAN+rVV10 points of a first look at a cluster (first steps chosen on PET-MAD-S v1.6.0, corrected to them), in the DFT code, 4 runs (54 atoms): 106 to 274 s each on 8 vCPUs (AMD EPYC, Intel Xeon).", "r²SCAN+rVV10 points of a first look at a cluster (first steps chosen on PET-OMat-S v1.0.0, corrected to them), in the DFT code, 6 runs (54 atoms): 100 to 185 s each on 8 vCPUs (AMD EPYC, Intel Xeon).", "r²SCAN+rVV10 points that relax a cluster (first steps chosen on PET-OMat-S v1.0.0, corrected to them), in the DFT code (54 atoms): 446 s on 8 vCPUs (Intel Xeon).", "r²SCAN+rVV10 points that relax a cluster, with the search for lower states (first steps chosen on PET-MAD-S v1.6.0, corrected to them), in the DFT code, 2 runs (54 atoms): 274 to 940 s each on 16 vCPUs (AMD EPYC, Intel Xeon).", "r²SCAN+rVV10 points that relax a cluster, with the search for lower states (first steps chosen on PET-OMat-S v1.0.0, corrected to them), in the DFT code, 2 runs (54 atoms): 607 to 609 s each on 16 vCPUs (Intel Xeon).", "PBEsol points that relax a cluster, with the search for lower states (first steps chosen on PET-OMat-S v1.0.0, corrected to them), in the DFT code, 2 runs (54 atoms): 141 to 144 s each on 16 vCPUs (AMD EPYC, AMD EPYC 9755).", "rev-vdW-DF2 points that relax a cluster, with the search for lower states (first steps chosen on PET-OMat-S v1.0.0, corrected to them), in the DFT code, 2 runs (54 atoms): 84 to 158 s each on 16 vCPUs (AMD EPYC, Intel Xeon).", "HSE06+D3(BJ) single point of a cluster on its slab, with the search for lower states, in the DFT code, 2 runs (54 atoms): 1,506 to 1,925 s each on 32 vCPUs (AMD EPYC, Intel Xeon).", "r²SCAN+rVV10 single points of a cluster lifted off its slab, with the search for lower states, in the DFT code, 2 runs (6 atoms): 37 to 63 s each on 8 vCPUs (AMD EPYC, Intel Xeon)."]}